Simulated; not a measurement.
{"material": "Fm-3m HoAs(100) on P4₂/nmc HfO₂(001)", "family": "metals on semiconductors and insulators", "design": {"substrate": "HfO2 P4_2/nmc", "film": "HoAs", "fit": 1}, "method": "One abrupt interface between two stoichiometric slabs in vacuum, at 0 K, with the film strained to the substrate. Indices are on the axes of each space group's standard setting. Each crystal was relaxed beforehand in r²SCAN+rVV10 in VASP. The learned potential PET-MAD ranked its faces and endings, and with D3 chose the arrangement, and but for magnetic metals and some other magnets set the film's thinning and inner displacements and each slab's far face, which DFT holds as they are. r²SCAN+rVV10 in our DFT code (PAW, 480 eV, dipole correction) relaxed up to 6 Å on each side of the interface, and the same atoms of each slab alone, for up to three pairs of endings. The values are those of the pair with the highest work of separation less the cost of its two cuts, which is the potential's less what the bare slabs gain in DFT. Band edges are those of the unstrained bulk crystals in HSE06, plus any spin–orbit shift from r²SCAN in VASP, lined up by the atoms' potentials in each slab's middle, and followed to the interface along any field there.", "check_against_measurements": {"summary": "The barriers were compared with published measurements on 249 pairs, whatever face was measured and with a pair's two barriers related by its measured gap, and were 0.45 eV off for electrons and 0.53 for holes (root mean square), with the largest misses on wide gaps. Their differences between two substrates under one metal beat predicting none, though for electrons only narrowly without the gaps of over 5 eV, but those between two metals on one substrate didn't: they were 0.44 eV off against 0.38, though 70% of those measured at 0.2 eV or more had the right sign. The works were compared with those of 62 pairs, mostly from liquid drops on ceramics or glass and then raised by 28% (the median by which the solid metals' calculated surface energies exceed their liquids' measured surface tensions), and were 0.76 J/m² too high on average, most of all on nitrides, SiC and diamond, and their differences were worse than predicting none (1.04 against 0.54 J/m²). The dipole is unchecked. Where two metals' barriers were calculated to differ by 0.65 eV or more, the measured difference was typically a third of that, so a ranking of metals is the calculation's, and may not hold in real contacts. The 25 electron barriers that were calculated at 0.6 eV or less, with 1.5 eV or more for holes, were 0.5 eV too low on average. About a fifth of the library was added after this comparison: most of its magnets, ordered alloys and semimetals, every crystal of over 24 atoms, and those with Pr, Nd or a noble gas. Eleven electron barriers with those metals, seven of them Cr's, were then 0.77 eV off, or 0.43 without Cr on BN, which was 2.2 eV too low. Three more were stopped unfinished.", "properties": {"electron barrier": {"bar": "missed, with an error in a change of substrate of 0.63 eV, against a bar of 0.40 and 1.31 for predicting no change", "least_change_taken_as_resolved": "0.65 eV"}, "hole barrier": {"bar": "missed, with an error in a change of substrate of 0.80 eV, against a bar of 0.40 and 1.71 for predicting no change", "least_change_taken_as_resolved": "0.8 eV"}}, "failed": {"a barrier's change between two metals on one substrate": "an error of 0.44 eV, against a bar of 0.40 and 0.38 for predicting no change", "work of separation": "an error in a change of 1.04 J/m², against a bar of 0.45 and 0.54 for predicting no change"}}, "known_limit": "Against measurements of liquid metals on crystals with a gap, this method's works of separation did worse than predicting no change. They are those of ideal, clean faces, and can be many times the measured ones, above all on diamond, SiC and nitrides. Where our DFT code holds a lanthanide's 4f shell in the core, it uses pslibrary's PAW files with an added f projector. That projector was set by agreement with VASP, so a repeat in VASP isn't wholly independent.", "warnings": ["The 4f electrons of Ho are held in the core, as for a trivalent atom, by pslibrary's PAW files with an added f projector that was set by agreement with VASP.", "Nothing tests how far the two crystals would react in time, or whether this interface could be grown. Other faces, endings or oxygen contents can give very different values."], "caution": "Some of these results are doubtful; see the notes after them.", "substrate": {"formula": "HfO2", "space_group": "P4_2/nmc", "lattice_lengths_A": [3.564, 3.564, 5.152], "face": "(001)", "cells_in_the_ending": 1, "outer_planes_before_relaxing": "O, Hf at 1.0 Å, O at 2.1 Å, O at 2.6 Å", "on_the_relaxed_bare_face": "each element's outermost atom lies at a depth of 0.0 Å for O and 0.9 Å for Hf", "hse06_gap_eV": 6.3, "r2scan_rvv10_gap_without_spin_orbit_coupling_eV": 5.16, "spin_orbit_coupling_included": true, "bare_ionisation_energy_eV": 9.07, "bare_electron_affinity_eV": 2.77}, "film": {"formula": "HoAs", "space_group": "Fm-3m", "lattice_lengths_A": [5.763, 5.763, 5.763], "face": "(100)", "cells_in_the_ending": 1, "outer_planes_before_relaxing": "HoAs, HoAs at 2.9 Å", "on_the_relaxed_bare_face": "each element's outermost atom lies at a depth of 0.0 Å for As and 0.2 Å for Ho", "note": "The lattice lengths are the unstrained crystal's, and the bare levels the strained film's.", "bare_work_function_eV": 4.0}, "fit": "4 cells of HoAs(100) on 5 of HfO₂(001), with [01-1] along [120], in 63.5 Å² and 137 atoms; the film is strained by −2.2% and −2.2% in the plane and +0.8% along its normal", "values": {"electron_barrier_eV": 1.24, "hole_barrier_eV": 5.07, "work_of_separation_J_per_m2": 0.87, "shortest_distance_across_A": 2.25, "interface_dipole_eV": -0.0}, "standard_errors": {}, "definitions": {"electron_barrier_eV": "The substrate's conduction edge less the Fermi level.", "hole_barrier_eV": "The Fermi level less the substrate's valence edge.", "work_of_separation_J_per_m2": "The energy to part the interface into two relaxed slabs, with the film still strained.", "shortest_distance_across_A": "The shortest distance between an atom of the substrate and one of the film.", "interface_dipole_eV": "How far joining raises the film's levels against the substrate's, from where a common vacuum level puts them."}, "search": ["the learned potential PET-MAD, with D3's dispersion, relaxed 32 placings, and has a work of separation of 0.97 J/m² for this one", "HfO₂ ends, before relaxing and in one cell of its face, in O, Hf at 1.0 Å, O at 2.1 Å, O at 2.6 Å", "HoAs ends, before relaxing and in one cell of its face, in HoAs, HoAs at 2.9 Å", "the potential has no spin, and was given Y in place of Ho"], "other_endings": [], "bonding": "shortest distance across 2.25 Å (Ho–O, the film's atom first); contacts within 1.17 times their covalent radii and 0.7 Å of both atoms' shortest: Ho–O 9.4 per nm² at 2.25–2.52 Å, As–Hf 6.3 per nm² at 2.90–3.09 Å", "structure": {"cell_A": [[3.564, 7.128, 0.0], [-7.128, 3.564, 0.0], [0.0, 0.0, 43.2]], "symbols": "O Hf O O Hf O O Hf O O Hf O O Hf O O Hf O O Hf O O Hf O O Hf O O Hf O O Hf O O Hf O O Hf O O Hf O O Hf O O Hf O O Hf O O Hf O O Hf O O Hf O O Hf O O Hf O O Hf O O Hf O O Hf O O Hf O O Hf O O Hf O O Hf O O Hf O O Hf O O Hf O O Hf O O Hf O O Hf O Ho As Ho As Ho As Ho As Ho As Ho As Ho As Ho As Ho As Ho As Ho As Ho As Ho As Ho As Ho As Ho As", "substrate_atoms": 105, "positions_from_the_learned_potential_A": [[-1.81, 3.57, 7.33], [-1.8, 5.35, 8.28], [-3.59, 5.36, 9.21], [-1.8, 3.57, 9.94], [-3.59, 3.56, 10.92], [-3.57, 5.35, 11.92], [-1.78, 3.56, 12.51], [-1.78, 5.35, 13.53], [-3.56, 5.35, 14.56], [-1.78, 3.56, 15.06], [-3.56, 3.56, 16.1], [-3.56, 5.35, 17.14], [-1.78, 3.56, 17.64], [-1.78, 5.35, 18.68], [-3.54, 5.37, 19.75], [-1.77, 3.65, 20.37], [-3.62, 3.55, 21.18], [-3.4, 5.31, 22.36], [-1.91, 3.61, 24.57], [-2.17, 5.54, 24.21], [-4.13, 5.52, 24.88], [-1.81, 7.14, 7.33], [-1.8, 8.92, 8.28], [-3.59, 8.92, 9.21], [-1.8, 7.14, 9.94], [-3.59, 7.13, 10.92], [-3.57, 8.91, 11.92], [-1.78, 7.13, 12.51], [-1.78, 8.91, 13.53], [-3.56, 8.91, 14.56], [-1.78, 7.13, 15.06], [-3.56, 7.13, 16.1], [-3.56, 8.91, 17.14], [-1.78, 7.13, 17.64], [-1.78, 8.91, 18.68], [-3.57, 8.98, 19.73], [-1.71, 7.2, 20.32], [-3.48, 7.17, 21.29], [-3.41, 8.95, 22.24], [-1.8, 7.23, 22.99], [-1.9, 8.97, 23.97], [-3.74, 8.87, 24.83], [-5.37, 3.57, 7.33], [-5.37, 5.35, 8.28], [-0.02, 1.79, 9.21], [-5.37, 3.57, 9.94], [3.54, 7.13, 10.92], [-0.0, 1.78, 11.92], [-5.34, 3.56, 12.51], [-5.35, 5.35, 13.53], [0.0, 1.78, 14.56], [-5.35, 3.56, 15.06], [0.0, 0.0, 16.1], [0.0, 1.78, 17.14], [-5.35, 3.56, 17.64], [-5.35, 5.35, 18.68], [-0.01, 1.87, 19.72], [-5.42, 3.68, 20.25], [3.49, 7.11, 21.25], [-0.22, 1.86, 22.29], [-5.26, 3.5, 22.82], [-5.46, 5.37, 23.49], [0.26, 1.72, 24.81], [1.76, 3.57, 7.33], [1.76, 5.35, 8.28], [-0.02, 5.36, 9.21], [1.76, 3.57, 9.94], [-0.02, 3.56, 10.92], [-0.0, 5.35, 11.92], [-5.34, 7.13, 12.51], [1.78, 5.35, 13.53], [-0.0, 5.35, 14.56], [1.78, 3.56, 15.06], [0.0, 3.56, 16.1], [-0.0, 5.35, 17.14], [1.78, 3.56, 17.64], [1.78, 5.35, 18.68], [0.02, 5.35, 19.76], [-5.26, 7.15, 20.22], [0.09, 3.63, 21.15], [-0.19, 5.26, 22.37], [1.75, 3.68, 22.78], [1.44, 5.29, 24.04], [-0.27, 5.89, 24.86], [1.76, 7.14, 7.33], [-1.8, 1.79, 8.28], [-0.02, 8.92, 9.21], [1.76, 7.14, 9.94], [-0.02, 7.13, 10.92], [-0.0, 8.91, 11.92], [1.78, 7.13, 12.51], [-1.78, 1.78, 13.53], [-3.56, 1.78, 14.56], [1.78, 7.13, 15.06], [0.0, 7.13, 16.1], [-3.56, 1.78, 17.14], [1.78, 7.13, 17.64], [-1.78, 1.78, 18.68], [-3.58, 1.94, 19.73], [1.71, 7.19, 20.31], [0.0, 7.13, 21.46], [-3.18, 1.9, 22.31], [1.77, 6.96, 23.01], [-1.77, 1.67, 24.07], [-0.08, 8.47, 24.77], [-1.04, 0.91, 35.7], [-0.15, 7.15, 35.87], [-0.15, 7.15, 32.89], [-1.04, 0.91, 32.86], [-1.06, 0.92, 29.93], [-0.15, 7.16, 29.98], [-0.15, 7.19, 26.76], [-1.14, 0.89, 27.06], [0.74, 4.48, 35.7], [-1.93, 3.59, 35.87], [-1.93, 3.59, 32.89], [0.74, 4.48, 32.86], [0.76, 4.48, 29.92], [-1.93, 3.59, 29.96], [-1.93, 3.57, 27.05], [0.82, 4.44, 27.06], [-4.6, 2.7, 35.7], [-3.71, 8.93, 35.87], [-3.71, 8.93, 32.89], [-4.6, 2.7, 32.86], [-4.62, 2.7, 29.93], [-3.71, 8.94, 30.01], [-3.71, 8.93, 27.1], [-4.69, 2.76, 27.06], [-2.82, 6.26, 35.7], [-5.49, 5.37, 35.87], [-5.49, 5.37, 32.89], [-2.82, 6.26, 32.86], [-2.8, 6.26, 29.94], [-5.5, 5.37, 29.95], [-5.51, 5.38, 26.79], [-2.71, 6.27, 27.1]], "relaxed_positions_A": [[-1.81, 3.57, 7.33], [-1.8, 5.35, 8.28], [-3.59, 5.36, 9.21], [-1.8, 3.57, 9.94], [-3.59, 3.56, 10.92], [-3.57, 5.35, 11.92], [-1.78, 3.56, 12.51], [-1.78, 5.35, 13.53], [-3.56, 5.35, 14.56], [-1.78, 3.56, 15.06], [-3.56, 3.56, 16.1], [-3.56, 5.35, 17.14], [-1.78, 3.56, 17.64], [-1.78, 5.35, 18.68], [-3.54, 5.34, 19.7], [-1.78, 3.62, 20.36], [-3.63, 3.55, 21.18], [-3.4, 5.31, 22.31], [-1.87, 3.6, 24.54], [-2.13, 5.54, 24.22], [-4.12, 5.56, 24.84], [-1.81, 7.14, 7.33], [-1.8, 8.92, 8.28], [-3.59, 8.92, 9.21], [-1.8, 7.14, 9.94], [-3.59, 7.13, 10.92], [-3.57, 8.91, 11.92], [-1.78, 7.13, 12.51], [-1.78, 8.91, 13.53], [-3.56, 8.91, 14.56], [-1.78, 7.13, 15.06], [-3.56, 7.13, 16.1], [-3.56, 8.91, 17.14], [-1.78, 7.13, 17.64], [-1.78, 8.91, 18.68], [-3.57, 8.96, 19.7], [-1.68, 7.17, 20.3], [-3.45, 7.18, 21.31], [-3.46, 8.95, 22.2], [-1.82, 7.26, 22.98], [-1.85, 9.0, 24.05], [-3.72, 8.89, 24.81], [-5.37, 3.57, 7.33], [-5.37, 5.35, 8.28], [-0.02, 1.79, 9.21], [-5.37, 3.57, 9.94], [3.54, 7.13, 10.92], [-0.0, 1.78, 11.92], [-5.34, 3.56, 12.51], [-5.35, 5.35, 13.53], [0.0, 1.78, 14.56], [-5.35, 3.56, 15.06], [0.0, 0.0, 16.1], [0.0, 1.78, 17.14], [-5.35, 3.56, 17.64], [-5.35, 5.35, 18.68], [-0.02, 1.85, 19.68], [-5.43, 3.68, 20.25], [3.46, 7.11, 21.27], [-0.19, 1.86, 22.25], [-5.25, 3.47, 22.81], [-5.43, 5.36, 23.46], [0.32, 1.64, 24.78], [1.76, 3.57, 7.33], [1.76, 5.35, 8.28], [-0.02, 5.36, 9.21], [1.76, 3.57, 9.94], [-0.02, 3.56, 10.92], [-0.0, 5.35, 11.92], [-5.34, 7.13, 12.51], [1.78, 5.35, 13.53], [0.0, 5.35, 14.56], [1.78, 3.56, 15.06], [0.0, 3.56, 16.1], [0.0, 5.35, 17.14], [1.78, 3.56, 17.64], [1.78, 5.35, 18.68], [0.02, 5.25, 19.69], [-5.24, 7.11, 20.22], [0.09, 3.63, 21.16], [-0.21, 5.26, 22.34], [1.74, 3.69, 22.77], [1.48, 5.27, 24.07], [-0.24, 5.93, 24.81], [1.76, 7.14, 7.33], [-1.8, 1.79, 8.28], [-0.02, 8.92, 9.21], [1.76, 7.14, 9.94], [-0.02, 7.13, 10.92], [-0.0, 8.91, 11.92], [1.78, 7.13, 12.51], [-1.78, 1.78, 13.53], [-3.56, 1.78, 14.56], [1.78, 7.13, 15.06], [0.0, 7.13, 16.1], [-3.56, 1.78, 17.14], [1.78, 7.13, 17.64], [-1.78, 1.78, 18.68], [-3.59, 1.96, 19.68], [1.68, 7.15, 20.29], [0.01, 7.15, 21.55], [-3.18, 1.91, 22.29], [1.77, 6.97, 22.99], [-1.71, 1.65, 24.13], [-0.03, 8.43, 24.75], [-1.03, 0.91, 35.58], [-0.14, 7.15, 35.74], [-0.13, 7.15, 32.76], [-1.03, 0.91, 32.73], [-1.04, 0.91, 29.86], [-0.13, 7.15, 29.87], [-0.13, 7.17, 26.75], [-1.13, 0.9, 26.94], [0.75, 4.48, 35.58], [-1.92, 3.59, 35.74], [-1.92, 3.58, 32.76], [0.75, 4.48, 32.73], [0.77, 4.47, 29.84], [-1.92, 3.58, 29.85], [-1.91, 3.57, 27.06], [0.84, 4.42, 26.93], [-4.59, 2.69, 35.58], [-3.7, 8.93, 35.74], [-3.7, 8.93, 32.76], [-4.59, 2.69, 32.73], [-4.61, 2.69, 29.84], [-3.7, 8.93, 29.9], [-3.7, 8.93, 27.06], [-4.68, 2.75, 26.92], [-2.81, 6.26, 35.58], [-5.48, 5.37, 35.74], [-5.48, 5.37, 32.76], [-2.81, 6.26, 32.73], [-2.79, 6.26, 29.87], [-5.48, 5.37, 29.83], [-5.48, 5.37, 26.75], [-2.68, 6.26, 26.98]], "largest_force_eV_per_A": 0.03}, "notes_on_the_results": {"warnings": ["HoAs has few states at its Fermi level, which its faces, strain or doping can therefore move, and it's calculated without spin–orbit coupling.", "The joined cell has rearranged, moving an atom of O in HfO₂ by 1.8 Å, and another search could end elsewhere.", "The crystals have begun to react or mix, and the values include that. These atoms have lost at least half of their shortest bonds to their own crystal, and are bonded to the other: 1 O of HfO₂ (from Hf to Ho)."]}, "run_times": ["structure search with the learned potential PET-MAD and D3 (137 atoms): 356 s on 16 vCPUs (AMD EPYC).", "r²SCAN+rVV10 potentials and edges of a bulk crystal in our DFT code (6 atoms): 4 s on 16 vCPUs (AMD EPYC).", "HSE06 band edges of a bulk crystal in our DFT code (6 atoms): 7 s on 16 vCPUs (AMD EPYC).", "r²SCAN+rVV10 relaxation of a slab in our DFT code, 3 runs (32 to 137 atoms): 45 to 722 s each on 16 vCPUs (Intel Xeon).", "r²SCAN+rVV10 single point of a slab in our DFT code, 2 runs (105 to 137 atoms): 196 to 908 s each on 60 vCPUs (AMD EPYC, Intel Xeon).", "r²SCAN+rVV10 single point of a slab in our DFT code (32 atoms): 187 s on 16 vCPUs (Intel Xeon)."]}